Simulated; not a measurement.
{"formula": "Ba3CeInS6", "space_group": "R-3c", "property": "magnetic ground state among collinear orders", "method": {"name": "r²SCAN+rVV10", "program": "dft", "known_error": "On compounds of Ce, Yb and the actinides in our tests, it told rightly whether a magnet has a net moment or is an antiferromagnet in 29 of 41, and gave moments to 30 of 43 that have no magnetic order. Its competing phases and elements may have used any of our builds. Put on one zero, their energies agreed within 0.13 meV per atom in nine of ten, but about one magnetic run in fifty ended in another state."}, "notes": ["The moments are spins alone, and a site's is that within a sphere whose radius is about 0.4 of its atom's shortest bond.", "r²SCAN leaves the 4f electron of trivalent Ce at the Fermi level, which can make an insulator a metal. A partly filled 4f shell has several states in r²SCAN, and a calculation can end in one that is up to 0.1 eV per atom above the lowest.", "The moment on Ce is the spin alone, without the orbital moment, which opposes the spin and is usually larger."], "caution": "Some of these results are doubtful; see the notes after them.", "structure": {"cell": {"a": 12.136, "c": 14.048}, "sites": [["Ba", "18e", 0.3795, 0, 0.25], ["Ce", "6a", 0, 0, 0.25], ["In", "6b", 0, 0, 0], ["S", "36f", 0.028, 0.1866, 0.3869]], "relaxed_in": "r²SCAN+rVV10", "starting_structure": "a guess, made by putting other elements into another crystal's structure, and relaxing or resizing it with learned potentials"}, "values": {"magnetic_order": "antiferromagnetic", "kind_of_order_is_decided_in_this_method": false, "net_moment_μB_per_formula_unit": 0.0, "site_moments_μB": {"Ce": [0.99, -0.99]}, "list_of_orders_from_another_structure_or_filling": null}, "ground_state": {"method": "r²SCAN+rVV10", "program": "dft", "energy_above_hull_meV_per_atom": 0}, "notes_on_the_results": {"notes": ["The magnetic order is undecided, since the lowest states are too close to rank with confidence. One of them has a net moment of 1.0 μB per formula unit, and the values are for another. Spins are opposed in all of the Ce–Ce pairs at 7.02 Å and in all at 7.39 Å. The spins form alternating (101) layers, 4.2 Å apart. With its spins parallel, the net moment is 1.00 μB per formula unit, which counts the spin outside the spheres too.", "This is the lowest state found from six collinear starts. The comparison of the orders puts this state within 0.1 meV per Ce of parallel spins.", "Parallel spins gain 112 meV per Ce in a state that another run of the search reached, and that their final run lacks. The comparison of the orders is with that run, which has 68% of this state's k-points. Such a coarse mesh can put its energy several meV per magnetic atom off. So the difference isn't counted as a coupling of the spins, and parallel ones may lie lower still. Much of that gain may come from another filling of the f orbitals.", "Beside the open 4f shell of trivalent Ce, the gap in r²SCAN+rVV10 usually opens at the 4f levels, and one of this size was typically a third of HSE06's in our tests."]}}